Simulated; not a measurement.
{"material": "amorphous Si₅₇Sc₂₉Y₈Al₆ oxide", "family": "silicate, aluminate and oxynitride glasses", "design": {"Al": 6, "Mg": 0, "Sr": 0, "La": 0, "Y": 8, "Sc": 29, "Ta": 0, "Ti": 0, "nitrogen": 0}, "nominal_atomic_percent": {"Si": 20.47, "Sc": 10.41, "Y": 2.87, "Al": 2.15, "O": 64.09}, "method": "One small cell of this glass, which a learned potential quenched from the melt. r²SCAN in the DFT code relaxed the atoms without spin, in a cell whose volume the potential had set, and HSE06 was run on the result. A gap lies between a cell's highest filled and lowest empty levels at Γ, so tail and defect states count. The formation energy is from the elements' crystals and O₂ and N₂ molecules, with no correction. The quench is many orders of magnitude faster than any real melt's, and the glass has no hydrogen or pores, so a deposited film may be denser or lighter. This composition may crystallise or unmix when it is really melted.", "check_against_measurements": "None of these values has been checked against measurements.", "atoms_in_the_cell": {"Al": 1, "O": 50, "Sc": 8, "Si": 16, "Y": 3}, "shows_crystalline_order": false, "formation_energy_ev_per_atom": -3.202, "r2scan_gap_ev": 4.593, "hse06_gap_ev": 5.808, "relaxation": {"converged": true, "steps": 8, "energy_change_ev": -0.088, "largest_force_left_ev_per_angstrom": 0.035}, "structure_from_the_learned_potential": {"cubic_cell_side_angstrom": 10.229, "positions_angstrom": {"Al": [[0.759, 0.217, 3.329]], "O": [[9.869, 9.374, 4.173], [4.059, 5.721, 9.409], [2.498, 7.454, 0.462], [4.797, 9.516, 7.908], [7.745, 1.9, 1.268], [9.975, 4.274, 8.046], [6.359, 5.311, 8.17], [0.393, 8.269, 8.741], [6.127, 3.731, 2.635], [9.438, 3.933, 4.986], [10.18, 6.759, 2.127], [2.014, 0.497, 4.515], [1.391, 5.099, 3.809], [6.914, 7.768, 9.195], [9.39, 6.342, 10.025], [6.549, 4.205, 5.093], [5.652, 9.512, 5.258], [4.34, 3.882, 7.401], [7.668, 2.19, 7.459], [5.67, 7.404, 6.778], [9.112, 9.38, 0.764], [7.909, 9.828, 6.693], [8.27, 7.25, 4.295], [6.816, 8.762, 2.827], [5.07, 9.327, 0.422], [8.619, 4.483, 1.75], [1.513, 5.207, 9.61], [9.381, 0.487, 8.616], [2.93, 1.176, 6.931], [6.799, 0.336, 9.142], [7.027, 0.946, 3.989], [5.885, 6.278, 3.487], [7.607, 6.81, 1.598], [4.112, 1.222, 9.353], [1.513, 9.475, 2.014], [1.723, 3.503, 5.843], [3.015, 5.14, 1.63], [4.516, 10.157, 2.975], [8.256, 6.518, 7.223], [0.536, 6.02, 6.016], [4.688, 1.781, 4.851], [0.083, 2.89, 0.078], [3.997, 4.693, 4.074], [2.099, 2.878, 8.706], [0.879, 9.788, 6.686], [5.466, 3.55, 9.808], [3.274, 8.857, 6.037], [2.838, 7.193, 3.327], [10.017, 1.526, 2.721], [1.67, 0.284, 9.101]], "Sc": [[7.168, 8.802, 0.648], [0.501, 8.169, 0.67], [6.91, 3.554, 0.821], [3.466, 8.827, 2.004], [10.07, 6.36, 8.085], [7.906, 9.428, 4.731], [9.488, 1.22, 0.763], [3.628, 3.063, 5.813]], "Si": [[6.804, 6.889, 7.879], [0.801, 3.747, 9.182], [2.3, 10.185, 5.978], [5.179, 10.213, 9.302], [4.865, 8.788, 6.487], [2.728, 1.422, 8.568], [0.701, 4.549, 5.25], [4.968, 4.564, 8.687], [5.676, 4.693, 3.846], [2.854, 5.577, 3.2], [9.011, 5.96, 1.294], [7.138, 7.227, 3.143], [7.874, 0.67, 7.877], [2.794, 5.883, 0.175], [0.461, 9.794, 8.246], [5.409, 0.553, 4.146]], "Y": [[0.34, 7.338, 4.197], [8.257, 2.724, 3.402], [7.972, 4.157, 6.766]]}}, "structure_relaxed_by_dft": {"cubic_cell_side_angstrom": 10.229, "positions_angstrom": {"Al": [[0.747, 0.219, 3.357]], "O": [[9.84, 9.384, 4.196], [4.062, 5.694, 9.435], [2.502, 7.437, 0.492], [4.83, 9.544, 7.899], [7.743, 1.891, 1.286], [10.0, 4.32, 8.03], [6.377, 5.34, 8.204], [0.386, 8.284, 8.755], [6.125, 3.736, 2.628], [9.453, 3.913, 4.988], [10.17, 6.754, 2.092], [1.995, 0.508, 4.545], [1.383, 5.088, 3.796], [6.93, 7.808, 9.179], [9.384, 6.351, 9.995], [6.557, 4.207, 5.077], [5.654, 9.506, 5.259], [4.376, 3.933, 7.368], [7.702, 2.192, 7.432], [5.674, 7.41, 6.773], [9.119, 9.393, 0.78], [7.906, 9.814, 6.695], [8.277, 7.224, 4.261], [6.827, 8.745, 2.798], [5.091, 9.33, 0.419], [8.633, 4.46, 1.72], [1.51, 5.194, 9.662], [9.369, 0.492, 8.618], [2.929, 1.171, 6.963], [6.803, 0.375, 9.153], [7.012, 0.923, 3.984], [5.88, 6.269, 3.467], [7.599, 6.777, 1.57], [4.097, 1.208, 9.386], [1.495, 9.425, 2.067], [1.744, 3.535, 5.855], [3.049, 5.129, 1.645], [4.461, 10.12, 3.014], [8.255, 6.533, 7.211], [0.518, 6.031, 5.989], [4.686, 1.783, 4.849], [0.04, 2.879, 0.015], [3.996, 4.683, 4.092], [2.113, 2.895, 8.711], [0.885, 9.791, 6.706], [5.509, 3.524, 9.769], [3.281, 8.875, 6.042], [2.836, 7.173, 3.343], [10.016, 1.521, 2.714], [1.636, 0.309, 9.125]], "Sc": [[7.181, 8.805, 0.652], [0.484, 8.159, 0.658], [6.91, 3.556, 0.83], [3.446, 8.804, 2.015], [10.056, 6.383, 8.054], [7.895, 9.407, 4.731], [9.487, 1.228, 0.769], [3.629, 3.074, 5.822]], "Si": [[6.807, 6.913, 7.883], [0.802, 3.758, 9.176], [2.3, 10.196, 5.997], [5.191, 10.221, 9.307], [4.868, 8.795, 6.49], [2.717, 1.424, 8.592], [0.709, 4.55, 5.248], [4.984, 4.565, 8.69], [5.665, 4.693, 3.842], [2.85, 5.558, 3.206], [9.012, 5.942, 1.266], [7.145, 7.206, 3.111], [7.873, 0.671, 7.873], [2.798, 5.871, 0.198], [0.446, 9.808, 8.256], [5.393, 0.541, 4.154]], "Y": [[0.349, 7.342, 4.148], [8.246, 2.722, 3.398], [7.971, 4.167, 6.741]]}}, "run_times": ["a learned potential's quench at 7 K/ps in LAMMPS, 4 melts to a run, 4 runs (401 atoms): 2,955 to 3,486 s each on 4 vCPUs (AMD EPYC, Intel Xeon).", "a learned potential's quench of 6 small cells in LAMMPS (78 atoms): 188 s on 4 vCPUs (AMD EPYC).", "r²SCAN relaxation, 6 runs (78 to 81 atoms): 31 to 139 s each on 16 vCPUs (AMD EPYC, Intel Xeon).", "r²SCAN single point, 6 runs (78 to 81 atoms): 6 to 13 s each on 16 vCPUs (AMD EPYC, Intel Xeon).", "HSE06 single point, 6 runs (78 to 81 atoms): 13 to 26 s each on 16 vCPUs (AMD EPYC, Intel Xeon)."]}